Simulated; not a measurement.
{"formula": "Ti3SbTe3", "space_group": "P6_3/m", "property": "Bader charges", "method": {"name": "r²SCAN+rVV10, with Bader's analysis of the density", "program": "our DFT code", "known_error": "In our tests on over 100 crystals, our DFT code's and VASP's mean charges of an element differed by 0.01 e in the median, and by about 0.3 e at most, in perchlorates, where our DFT code's match a calculation with all the electrons."}, "notes": ["A Bader charge is not an oxidation state: in a salt it's usually smaller, and in an alloy it also counts how the atoms share the space.", "Our own script averages the atoms' charges, and gives any maximum of the density on a bond between two like atoms of a non-metal or metalloid to those atoms.", "Electrons between the atoms, as in an electride, count as an atom's unless the density has a maximum there.", "The values leave out spin–orbit coupling.", "The remaining notes are on the crystal's structure and ground state.", "r²SCAN+rVV10 can give a metal moments that are too large, or that the real one lacks, and can choose the wrong order."], "caution": "The crystal's structure or ground state is in some doubt; see the notes after the results.", "structure": {"cell": {"a": 10.565, "c": 3.856}, "sites": [["Ti", "6h", 0.492, 0.1279, 0.25], ["Sb", "2c", "1/3", "2/3", 0.25], ["Te", "6h", 0.3454, 0.2951, 0.25]], "relaxed_in": "r²SCAN+rVV10", "starting_structure": "a guess, made by putting other elements into another crystal's structure, and relaxing or resizing it with learned potentials"}, "values": {"mean_charges_e": {"Ti": 1.36, "Sb": -1.22, "Te": -0.95}, "mean_basin_volumes_Å3": {"Ti": 11.5, "Sb": 30.1, "Te": 37.6}}, "ground_state": {"method": "r²SCAN+rVV10", "program": "our DFT code", "energy_above_hull_meV_per_atom": 6, "magnetic_order": "ferrimagnetic", "kind_of_order_is_decided_in_this_method": false}, "notes_on_the_results": {"notes": ["The basins leave out 5% of the cell, where the density is under 0.001 electrons per bohr³.", "The remaining notes are on the crystal's structure and ground state.", "The magnetic order is undecided, since the lowest states are too close to rank with confidence.", "In its magnetic order, a distortion strains the crystal by up to 0.2% and shifts atoms by up to 0.02 Å, which is averaged out in the structure that is given."]}, "run_times": {"this_property": ["Our DFT code, r²SCAN+rVV10 single point with Bader charges (14 atoms, 240 k-points, spin-polarised): 69 s on 16 vCPUs (AMD EPYC)."]}}